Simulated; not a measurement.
{"material": "Pm-3m YAg(110) on I4₁/amd TiO₂(101)", "family": "metals on semiconductors and insulators", "design": {"substrate": "TiO2 I4_1/amd", "film": "YAg", "fit": 1}, "method": "One abrupt interface between two stoichiometric slabs in vacuum, at 0 K, with the film strained to the substrate. Indices are on the axes of each space group's standard setting. Each crystal was relaxed beforehand in r²SCAN+rVV10 in VASP. The learned potential PET-MAD ranked its faces and endings, and with D3 chose the arrangement, and but for magnetic metals and some other magnets set the film's thinning and inner displacements and each slab's far face, which DFT holds as they are. r²SCAN+rVV10 in our DFT code (PAW, 480 eV, dipole correction) relaxed up to 6 Å on each side of the interface, and the same atoms of each slab alone, for up to three pairs of endings. The values are those of the pair with the highest work of separation less the cost of its two cuts, which is the potential's less what the bare slabs gain in DFT. Band edges are those of the unstrained bulk crystals in HSE06, plus any spin–orbit shift from r²SCAN in VASP, lined up by the atoms' potentials in each slab's middle, and followed to the interface along any field there.", "check_against_measurements": {"summary": "The barriers were compared with published measurements on 249 pairs, whatever face was measured and with a pair's two barriers related by its measured gap, and were 0.45 eV off for electrons and 0.53 for holes (root mean square), with the largest misses on wide gaps. Their differences between two substrates under one metal beat predicting none, though for electrons only narrowly without the gaps of over 5 eV, but those between two metals on one substrate didn't: they were 0.44 eV off against 0.38, though 70% of those measured at 0.2 eV or more had the right sign. The works were compared with those of 62 pairs, mostly from liquid drops on ceramics or glass and then raised by 28% (the median by which the solid metals' calculated surface energies exceed their liquids' measured surface tensions), and were 0.76 J/m² too high on average, most of all on nitrides, SiC and diamond, and their differences were worse than predicting none (1.04 against 0.54 J/m²). The dipole is unchecked. Where two metals' barriers were calculated to differ by 0.65 eV or more, the measured difference was typically a third of that, so a ranking of metals is the calculation's, and may not hold in real contacts. The 25 electron barriers that were calculated at 0.6 eV or less, with 1.5 eV or more for holes, were 0.5 eV too low on average. About a fifth of the library was added after this comparison: most of its magnets, ordered alloys and semimetals, every crystal of over 24 atoms, and those with Pr, Nd or a noble gas. Eleven electron barriers with those metals, seven of them Cr's, were then 0.77 eV off, or 0.43 without Cr on BN, which was 2.2 eV too low. Three more were stopped unfinished.", "properties": {"electron barrier": {"bar": "missed, with an error in a change of substrate of 0.63 eV, against a bar of 0.40 and 1.31 for predicting no change", "least_change_taken_as_resolved": "0.65 eV"}, "hole barrier": {"bar": "missed, with an error in a change of substrate of 0.80 eV, against a bar of 0.40 and 1.71 for predicting no change", "least_change_taken_as_resolved": "0.8 eV"}}, "failed": {"a barrier's change between two metals on one substrate": "an error of 0.44 eV, against a bar of 0.40 and 0.38 for predicting no change", "work of separation": "an error in a change of 1.04 J/m², against a bar of 0.45 and 0.54 for predicting no change"}}, "known_limit": "Against measurements of liquid metals on crystals with a gap, this method's works of separation did worse than predicting no change. They are those of ideal, clean faces, and can be many times the measured ones, above all on diamond, SiC and nitrides. Our DFT code often warns that a k-mesh, which is shifted off Γ, lacks the crystal's symmetry. For 107 bulk crystals with that warning, the HSE06 gaps were within 0.1 eV of VASP's. Its effect on the slabs is untested.", "warnings": ["Nothing tests how far the two crystals would react in time, or whether this interface could be grown. Other faces, endings or oxygen contents can give very different values."], "caution": "Some of these results are doubtful; see the notes after them.", "substrate": {"formula": "TiO2", "space_group": "I4_1/amd", "lattice_lengths_A": [3.785, 3.785, 9.516], "face": "(101)", "cells_in_the_ending": 1, "outer_planes_before_relaxing": "O, TiO at 0.8 Å, TiO at 1.5 Å, O at 2.3 Å", "on_the_relaxed_bare_face": "each element's outermost atom lies at a depth of 0.0 Å for O and 0.8 Å for Ti", "hse06_gap_eV": 3.59, "r2scan_rvv10_gap_without_spin_orbit_coupling_eV": 2.48, "spin_orbit_coupling_included": false, "bare_ionisation_energy_eV": 8.53, "bare_electron_affinity_eV": 4.94}, "film": {"formula": "YAg", "space_group": "Pm-3m", "lattice_lengths_A": [3.61, 3.61, 3.61], "face": "(110)", "cells_in_the_ending": 1, "outer_planes_before_relaxing": "YAg, YAg at 2.6 Å", "on_the_relaxed_bare_face": "each element's outermost atom lies at a depth of 0.0 Å for Y and 0.2 Å for Ag", "note": "The lattice lengths are the unstrained crystal's, and the bare levels the strained film's.", "bare_work_function_eV": 3.39}, "fit": "2 cells of YAg(110) on 2 of TiO₂(101), with [001] along [010], in 38.8 Å² and 92 atoms; the film is strained by +4.9% and +0.3% in the plane and −2.5% along its normal", "values": {"electron_barrier_eV": 0.07, "hole_barrier_eV": 3.52, "work_of_separation_J_per_m2": 2.47, "shortest_distance_across_A": 2.14, "interface_dipole_eV": -1.62}, "standard_errors": {"electron_barrier_eV": 0.2, "hole_barrier_eV": 0.2, "interface_dipole_eV": 0.2}, "definitions": {"electron_barrier_eV": "The substrate's conduction edge less the Fermi level.", "hole_barrier_eV": "The Fermi level less the substrate's valence edge.", "work_of_separation_J_per_m2": "The energy to part the interface into two relaxed slabs, with the film still strained.", "shortest_distance_across_A": "The shortest distance between an atom of the substrate and one of the film.", "interface_dipole_eV": "How far joining raises the film's levels against the substrate's, from where a common vacuum level puts them.", "standard_errors": "Rough allowances for tied endings, a field in a slab, charge in r²SCAN's bands or a semimetal's gap on the k-mesh. They aren't statistical, and leave out the method's own error."}, "search": ["the learned potential PET-MAD, with D3's dispersion, relaxed 32 placings, and has a work of separation of 2.41 J/m² for this one", "TiO₂ ends, before relaxing and in one cell of its face, in O, TiO at 0.8 Å, TiO at 1.5 Å, O at 2.3 Å", "YAg ends, before relaxing and in one cell of its face, in YAg, YAg at 2.6 Å"], "other_endings": [], "bonding": "shortest distance across 2.14 Å (Y–O, the film's atom first); contacts within 1.17 times their covalent radii and 0.7 Å of both atoms' shortest: Y–O 20.6 per nm² at 2.14–2.71 Å, Ag–Ti 2.6 per nm² at 3.18 Å", "structure": {"cell_A": [[3.785, 0.0, 0.0], [0.0, 10.242, 0.0], [0.0, 0.0, 44.8]], "symbols": "O Ti O O Ti O O Ti O O Ti O O Ti O O Ti O O Ti O O Ti O O Ti O O Ti O O Ti O O Ti O O Ti O O Ti O O Ti O O Ti O O Ti O O Ti O O Ti O O Ti O O Ti O O Ti O O Ti O O Ti O Y Ag Y Ag Y Ag Y Ag Y Ag Y Ag Y Ag Y Ag Y Ag Y Ag", "substrate_atoms": 72, "positions_from_the_learned_potential_A": [[3.78, 0.95, 6.63], [3.78, 2.56, 7.48], [1.89, 3.06, 7.26], [3.78, 4.52, 8.03], [1.88, 4.89, 8.05], [3.78, 1.63, 8.99], [1.89, 4.5, 10.09], [0.0, 1.14, 10.89], [1.89, 1.54, 11.01], [3.79, 3.02, 11.57], [1.89, 3.39, 11.71], [3.79, 0.11, 12.45], [1.89, 3.05, 13.62], [1.89, 4.9, 14.35], [1.89, 0.14, 14.5], [3.79, 1.62, 15.09], [1.89, 1.99, 15.23], [1.89, 3.83, 15.97], [1.89, 1.65, 17.14], [1.89, 3.5, 17.87], [3.79, 3.86, 18.02], [3.79, 0.22, 18.6], [1.89, 0.59, 18.75], [1.89, 2.43, 19.48], [1.89, 0.25, 20.65], [1.89, 2.1, 21.39], [3.78, 2.42, 21.55], [1.89, 3.94, 22.07], [3.78, 4.29, 22.18], [1.88, 0.99, 23.08], [0.01, 3.76, 24.07], [1.88, 0.56, 24.91], [3.77, 0.66, 25.36], [1.94, 2.41, 25.92], [0.05, 2.64, 25.48], [0.1, 4.34, 26.57], [1.89, 6.07, 6.63], [1.89, 7.68, 7.48], [3.78, 8.18, 7.26], [1.89, 9.64, 8.03], [3.78, 10.01, 8.05], [1.89, 6.75, 8.99], [3.78, 9.62, 10.09], [1.9, 6.26, 10.89], [0.0, 6.66, 11.01], [1.89, 8.14, 11.57], [3.79, 8.51, 11.71], [1.89, 5.23, 12.45], [3.79, 8.17, 13.62], [3.79, 10.02, 14.35], [3.79, 5.26, 14.5], [1.89, 6.74, 15.09], [3.79, 7.11, 15.23], [3.79, 8.95, 15.97], [3.79, 6.77, 17.14], [3.79, 8.62, 17.87], [1.89, 8.99, 18.02], [1.89, 5.34, 18.6], [3.79, 5.71, 18.75], [3.79, 7.55, 19.48], [3.79, 5.38, 20.65], [3.79, 7.22, 21.39], [1.89, 7.54, 21.55], [3.78, 9.06, 22.06], [1.9, 9.41, 22.18], [0.0, 6.11, 23.08], [1.88, 8.89, 24.07], [0.02, 5.69, 24.91], [1.92, 5.77, 25.37], [3.75, 7.53, 25.92], [1.85, 7.76, 25.49], [1.8, 9.48, 26.55], [3.05, 9.33, 38.17], [1.16, 6.77, 37.96], [3.05, 6.77, 35.67], [1.16, 9.33, 35.79], [3.05, 9.33, 33.2], [1.16, 6.77, 33.2], [3.12, 6.76, 30.78], [1.16, 9.36, 30.6], [3.67, 9.37, 27.58], [1.32, 6.96, 28.64], [3.05, 4.21, 38.17], [1.16, 1.65, 37.96], [3.05, 1.65, 35.67], [1.16, 4.21, 35.79], [3.05, 4.21, 33.2], [1.16, 1.65, 33.2], [2.99, 1.67, 30.79], [1.15, 4.23, 30.64], [2.01, 4.28, 27.59], [1.02, 1.69, 28.65]], "relaxed_positions_A": [[3.78, 0.95, 6.63], [3.78, 2.56, 7.48], [1.89, 3.06, 7.26], [3.78, 4.52, 8.03], [1.88, 4.89, 8.05], [3.78, 1.63, 8.99], [1.89, 4.5, 10.09], [0.0, 1.14, 10.89], [1.89, 1.54, 11.01], [3.79, 3.02, 11.57], [1.89, 3.39, 11.71], [3.79, 0.11, 12.45], [1.89, 3.05, 13.62], [1.89, 4.9, 14.35], [1.89, 0.14, 14.5], [3.79, 1.62, 15.09], [1.89, 1.99, 15.23], [1.89, 3.83, 15.97], [1.89, 1.65, 17.14], [1.89, 3.5, 17.87], [3.79, 3.86, 18.02], [3.79, 0.22, 18.6], [1.89, 0.59, 18.75], [1.89, 2.43, 19.48], [1.89, 0.25, 20.65], [1.89, 2.1, 21.39], [3.79, 2.43, 21.56], [1.89, 3.94, 22.09], [3.79, 4.28, 22.2], [1.89, 1.0, 23.07], [-0.0, 3.82, 24.11], [1.89, 0.6, 24.9], [3.78, 0.68, 25.36], [1.89, 2.43, 25.83], [0.0, 2.66, 25.51], [0.0, 4.39, 26.58], [1.89, 6.07, 6.63], [1.89, 7.68, 7.48], [3.78, 8.18, 7.26], [1.89, 9.64, 8.03], [3.78, 10.01, 8.05], [1.89, 6.75, 8.99], [3.78, 9.62, 10.09], [1.9, 6.26, 10.89], [0.0, 6.66, 11.01], [1.89, 8.14, 11.57], [3.79, 8.51, 11.71], [1.89, 5.23, 12.45], [3.79, 8.17, 13.62], [3.79, 10.02, 14.35], [3.79, 5.26, 14.5], [1.89, 6.74, 15.09], [3.79, 7.11, 15.23], [3.79, 8.95, 15.97], [3.79, 6.77, 17.14], [3.79, 8.62, 17.87], [1.89, 8.99, 18.02], [1.89, 5.34, 18.6], [3.79, 5.71, 18.75], [3.79, 7.55, 19.48], [3.79, 5.38, 20.65], [3.79, 7.22, 21.39], [1.89, 7.55, 21.56], [3.78, 9.06, 22.08], [1.89, 9.4, 22.19], [0.0, 6.12, 23.08], [1.89, 8.94, 24.09], [0.0, 5.73, 24.91], [1.89, 5.8, 25.39], [3.79, 7.55, 25.82], [1.89, 7.8, 25.51], [1.89, 9.51, 26.55], [3.76, 9.18, 38.11], [1.87, 6.62, 37.9], [3.76, 6.61, 35.6], [1.87, 9.17, 35.72], [3.76, 9.18, 33.14], [1.87, 6.62, 33.14], [3.77, 6.56, 30.69], [1.87, 9.31, 30.61], [3.78, 9.55, 27.64], [1.88, 7.27, 28.64], [3.76, 4.06, 38.11], [1.87, 1.49, 37.9], [3.76, 1.49, 35.6], [1.87, 4.05, 35.72], [3.76, 4.06, 33.14], [1.87, 1.5, 33.14], [3.77, 1.55, 30.72], [1.87, 4.06, 30.72], [1.9, 4.47, 27.58], [1.87, 1.66, 28.56]], "largest_force_eV_per_A": 0.062}, "notes_on_the_results": {"warnings": ["The Fermi level has reached r²SCAN's own conduction band, whose carriers hold it back, so the barriers are less sure. The edges are read just behind the relaxed atoms.", "The joined cell has rearranged, moving an atom of Y in YAg by 2.0 Å, and another search could end elsewhere."]}, "run_times": ["structure search with the learned potential PET-MAD and D3 (92 atoms): 184 s on 16 vCPUs (Intel Xeon).", "r²SCAN+rVV10 potentials and edges of a bulk crystal in our DFT code (6 atoms): 7 s on 16 vCPUs (Intel Xeon).", "HSE06 band edges of a bulk crystal in our DFT code (6 atoms): 8 s on 16 vCPUs (AMD EPYC).", "r²SCAN+rVV10 relaxation of a slab in our DFT code, 2 runs (72 to 92 atoms): 42 to 602 s each on 16 vCPUs (AMD EPYC).", "r²SCAN+rVV10 single point of a slab in our DFT code, 2 runs (72 to 92 atoms): 71 to 189 s each on 16 vCPUs (AMD EPYC, Intel Xeon).", "r²SCAN+rVV10 relaxation of a slab in our DFT code (20 atoms): 35 s on 16 vCPUs (AMD EPYC).", "r²SCAN+rVV10 single point of a slab in our DFT code (20 atoms): 35 s on 16 vCPUs (AMD EPYC)."]}